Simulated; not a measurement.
{"property": "segregation of a dopant, solute or vacancy to a planar fault", "host": "RuAl", "host_structure": "B2", "fault": "antiphase boundary on (1 1 0), with a shift of 1/2[1 -1 1]", "guest": "Fe on a site of Al", "series": ["Guests on sites of Al at the antiphase boundary on (1 1 0), with a shift of 1/2[1 -1 1] in B2 RuAl"], "definition": "A segregation energy is that of the cell with the guest at a site, less that with it at the reference, 11.6 Å from the fault's middle. A negative one means that the fault binds the guest. As the clean fault relaxed, its two sides moved 0.6 Å sideways from the ideal structure's.", "method": "r²SCAN, with plane waves and PAW, in a fixed periodic cell of 132 sites, in which the faults lie 23 Å apart and the guest 8.4 Å from its images. The learned potential PET-MAD, which knows no charge, relaxed 15 starts, with the guest or its neighbours pushed off each site. r²SCAN relaxed every atom, from each ideal site, keeping each start's symmetry. The plane waves faded out smoothly about a cutoff of 510 eV, with Gaussian smearing of 0.2 eV, and energies are taken to zero width. It was relaxed on 3×3×1 k-points, and its energy is on 9×8×2. The DFT code's search for lower electronic states ran on each final structure, on the coarser mesh, and included magnetic ones. PBEsol and RPBE repeated the main sites as single points on r²SCAN's structures, at 390 and 390 eV. The structures were scaled by 0.998 for PBEsol and 1.013 for RPBE, which brings the pure host to that functional's own volume. There is no spin–orbit coupling, and no vibration or temperature. Neighbours are listed out to 3.15 Å, or to 1.22 times the nearest one's distance if that is more.", "known_errors": "These segregation energies haven't been checked against measurements. Wider or longer cells, or denser k-meshes, moved the energies of ten substitutional solutes in nonmagnetic elemental metals by 0.005 eV (5%) on average, and at most by 0.02. Larger cells weren't tried in compounds. A search with three times the starts and no symmetry changed one of 13 cases drawn at random, none of them an interstitial, by over 0.01 eV. That was Ni in TiN, by 0.06, which can leave its site in several directions. A metal's expansion is an estimate, corrected by the finer mesh's stress and a guessed stiffness, and can differ by 0.05 Å from its relaxed structure's.", "segregation_energy_on_the_site_nearest_the_fault's_middle_eV": {"r2SCAN": 0.014, "PBEsol": 0.005, "RPBE": 0.01}, "agreement": "A method is within 0.01 of zero, so the sign is unsure. They span 0.009, or 93% of their mean size.", "sites": [{"height_ang": -1.13, "segregation_energy_eV": {"r2SCAN": 0.014, "PBEsol": 0.005, "RPBE": 0.01}, "r2SCAN": {"without_the_guest": {"neighbours_ang": "2 Ru at 2.525, 2 Ru at 2.578, 2 Ru at 2.598, 1 Ru at 2.761, 2 Al at 2.876, 1 Al at 2.922, 1 Al at 2.974, 2 Al at 2.983"}, "neighbours_ang": "2 Ru at 2.540, 2 Ru at 2.558, 2 Ru at 2.574, 1 Ru at 2.733, 1 Al at 2.777, 1 Al at 2.784, 3 Al at 2.986, 1 Al at 3.045", "move_off_the_site_ang": 0.08, "moment_muB": 2.96, "segregation_on_the_coarser_mesh_eV": 0.034}}, {"height_ang": -3.19, "segregation_energy_eV": {"r2SCAN": 0.117, "PBEsol": 0.129, "RPBE": 0.105}, "r2SCAN": {"without_the_guest": {"neighbours_ang": "2 Ru at 2.574, 4 Ru at 2.583, 2 Ru at 2.670, 1 Al at 2.922, 1 Al at 2.965, 2 Al at 2.976, 2 Al at 2.983"}, "neighbours_ang": "2 Ru at 2.538, 4 Ru at 2.565, 1 Ru at 2.663, 1 Ru at 2.669, 1 Al at 2.935, 3 Al at 2.977, 2 Al at 2.990", "move_off_the_site_ang": 0.01, "moment_muB": 2.89, "segregation_on_the_coarser_mesh_eV": 0.137}}, {"height_ang": -5.28, "segregation_energy_eV": {"r2SCAN": 0.04}, "r2SCAN": {"without_the_guest": {"neighbours_ang": "4 Ru at 2.583, 4 Ru at 2.588, 1 Al at 2.965, 2 Al at 2.979, 3 Al at 2.984"}, "neighbours_ang": "4 Ru at 2.554, 2 Ru at 2.557, 2 Ru at 2.580, 3 Al at 2.985, 3 Al at 2.990", "move_off_the_site_ang": 0.02, "moment_muB": 2.81, "segregation_on_the_coarser_mesh_eV": 0.026}}, {"height_ang": -9.5, "segregation_energy_eV": {"r2SCAN": -0.007}, "r2SCAN": {"without_the_guest": {"neighbours_ang": "8 Ru at 2.583, 4 Al at 2.983, 2 Al at 2.987"}, "neighbours_ang": "7 Ru at 2.556, 1 Ru at 2.560, 6 Al at 2.992", "move_off_the_site_ang": 0.0, "moment_muB": 2.78, "segregation_on_the_coarser_mesh_eV": -0.017}}, {"height_ang": -11.61, "role": "the reference", "stands_at_eV": 0.0, "r2SCAN": {"without_the_guest": {"neighbours_ang": "8 Ru at 2.584, 6 Al at 2.982"}, "neighbours_ang": "8 Ru at 2.557, 6 Al at 2.991", "move_off_the_site_ang": 0.0, "moment_muB": 2.78}}], "relaxation_volume_at_the_reference_from_the_cell's_pressure_r2SCAN_ang3": -1.0, "clean_fault_r2SCAN": {"energy_mJ_per_m2": 610, "expansion_along_the_normal_ang": 0.17, "volume_for_each_site_ang3": 13.37}, "perfect_crystal_r2SCAN": {"space_group": "Pm-3m (221)", "unstrained_cell_to_which_the_indices_refer": {"a_ang": 2.983, "b_ang": 2.983, "c_ang": 2.983, "alpha": 90.0, "beta": 90.0, "gamma": 90.0}, "bulk_modulus_at_fixed_shape_and_sites_GPa": 220}, "structures_r2SCAN": {"about": "The atoms are those nearest the guest, in Å from it, with z along the fault's normal.", "cell_ang": [[0.0, 8.438, 0.0], [-8.95, 0.0, 0.0], [-1.492, 0.559, 23.374]], "at_a_height_of_-1.13_ang": ["Fe 0.000 0.000 0.000", "Ru 1.463 -0.040 -2.074", "Ru -1.467 -0.040 -2.076", "Ru -1.489 2.080 0.053", "Ru 1.491 2.078 0.052", "Ru 1.473 -2.107 0.078", "Ru -1.476 -2.110 0.077", "Ru -0.006 -1.630 2.193", "Al 1.473 0.462 2.308", "Al -1.486 0.463 2.308", "Al -0.001 2.074 -2.148", "Al -2.985 -0.009 -0.068", "Al 2.987 -0.010 -0.068", "Al -0.001 -2.166 -2.140", "Ru -0.005 2.588 2.156", "Ru 2.976 -1.627 2.174", "Ru -2.989 -1.628 2.173", "Al 0.001 4.214 -0.070", "Al 2.990 2.062 -2.150", "Al -2.991 2.061 -2.150", "Al 0.000 -0.040 -4.228", "Al 2.982 -2.150 -2.142", "Al -2.984 -2.149 -2.143", "Ru -0.006 0.500 4.362", "Ru 2.966 2.593 2.159", "Ru -2.980 2.593 2.159", "Al 1.476 -3.744 2.329", "Al -1.490 -3.745 2.330"], "at_the_reference": ["Fe 0.000 0.000 0.000", "Ru -1.477 -0.002 2.086", "Ru 1.477 0.002 -2.086", "Ru 1.478 -2.087 0.000", "Ru 1.478 2.087 0.002", "Ru -1.478 -2.087 -0.002", "Ru -1.478 2.087 0.000", "Ru 1.481 -0.002 2.087", "Ru -1.481 0.002 -2.087", "Al -0.001 -2.117 -2.112", "Al 0.001 2.117 2.112", "Al 2.990 0.000 0.000", "Al -2.990 0.000 0.000", "Al 0.001 -2.120 2.111", "Al -0.001 2.120 -2.111", "Al 2.982 -2.107 -2.104", "Al 2.981 2.110 -2.103", "Al -2.981 -2.110 2.103", "Al -2.982 2.107 2.104", "Al 2.985 2.106 2.105", "Al -2.985 -2.106 -2.105", "Al 0.002 0.000 4.217", "Al -0.002 0.000 -4.217", "Al 2.984 -2.109 2.104", "Al -2.984 2.109 -2.104", "Al 0.000 4.219 0.000"]}, "run_times": ["r²SCAN relaxation of the perfect crystal, in the DFT code (2 atoms): 15 s on 8 vCPUs (AMD EPYC).", "a search of a boundary's structures on the learned potential PET-MAD (22 atoms): 35 s on 16 vCPUs (Intel Xeon).", "r²SCAN relaxation of a fault, with single points of it and of the perfect crystal, in the DFT code (22 atoms): 581 s on 16 vCPUs (AMD EPYC).", "a search of a guest's sites and forms on the learned potential PET-MAD (132 atoms): 42 s on 16 vCPUs (AMD EPYC).", "r²SCAN runs of the wide cell without a guest, in the DFT code, 2 runs (132 atoms): 360 to 456 s each on 16 vCPUs (AMD EPYC, Intel Xeon).", "r²SCAN relaxation and single point of a guest at one site, in the DFT code, 4 runs (132 atoms): 60 to 71 s each on one H200.", "r²SCAN relaxation and single point of a guest at one site, in the DFT code (132 atoms): 796 s on 32 vCPUs (AMD EPYC).", "PBEsol search for the perfect crystal's volume, in the DFT code (2 atoms): 6 s on 8 vCPUs (AMD EPYC).", "PBEsol single points on r²SCAN's structures, in the DFT code (132 atoms): 1,423 s on 16 vCPUs (Intel Xeon).", "PBEsol single points on r²SCAN's structures, in the DFT code, 2 runs (132 atoms): 550 to 621 s each on 32 vCPUs (AMD EPYC).", "RPBE search for the perfect crystal's volume, in the DFT code (2 atoms): 9 s on 8 vCPUs (AMD EPYC).", "RPBE single points on r²SCAN's structures, in the DFT code (132 atoms): 945 s on 16 vCPUs (Intel Xeon).", "RPBE single points on r²SCAN's structures, in the DFT code, 2 runs (132 atoms): 717 to 917 s each on 32 vCPUs (Intel Xeon)."]}